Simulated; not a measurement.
{"material": "R-3m Pt₃Te₄(0001) on P-4m2 InGaAs₂(112) [zincblende (110)]", "family": "metals on semiconductors and insulators", "design": {"substrate": "InGaAs2", "film": "Pt3Te4", "fit": 1}, "method": "One abrupt interface between two stoichiometric slabs in vacuum, at 0 K, with the film strained to the substrate. Indices are on the axes of each space group's standard setting. Each crystal was relaxed beforehand in r²SCAN+rVV10 in VASP. The learned potential PET-MAD ranked its faces and endings, and with D3 chose the arrangement, and but for magnetic metals and some other magnets set the film's thinning and inner displacements and each slab's far face, which DFT holds as they are. r²SCAN+rVV10 in our DFT code (PAW, 480 eV, dipole correction) relaxed up to 6 Å on each side of the interface, and the same atoms of each slab alone, for up to three pairs of endings. The values are those of the pair with the highest work of separation less the cost of its two cuts, which is the potential's less what the bare slabs gain in DFT. Band edges are those of the unstrained bulk crystals in HSE06, plus any spin–orbit shift from r²SCAN in VASP, lined up by the atoms' potentials in each slab's middle, and followed to the interface along any field there.", "check_against_measurements": {"summary": "The barriers were compared with published measurements on 249 pairs, whatever face was measured and with a pair's two barriers related by its measured gap, and were 0.45 eV off for electrons and 0.53 for holes (root mean square), with the largest misses on wide gaps. Their differences between two substrates under one metal beat predicting none, though for electrons only narrowly without the gaps of over 5 eV, but those between two metals on one substrate didn't: they were 0.44 eV off against 0.38, though 70% of those measured at 0.2 eV or more had the right sign. The works were compared with those of 62 pairs, mostly from liquid drops on ceramics or glass and then raised by 28% (the median by which the solid metals' calculated surface energies exceed their liquids' measured surface tensions), and were 0.76 J/m² too high on average, most of all on nitrides, SiC and diamond, and their differences were worse than predicting none (1.04 against 0.54 J/m²). The dipole is unchecked. Where two metals' barriers were calculated to differ by 0.65 eV or more, the measured difference was typically a third of that, so a ranking of metals is the calculation's, and may not hold in real contacts. The 25 electron barriers that were calculated at 0.6 eV or less, with 1.5 eV or more for holes, were 0.5 eV too low on average. About a fifth of the library was added after this comparison: most of its magnets, ordered alloys and semimetals, every crystal of over 24 atoms, and those with Pr, Nd or a noble gas. Eleven electron barriers with those metals, seven of them Cr's, were then 0.77 eV off, or 0.43 without Cr on BN, which was 2.2 eV too low. Three more were stopped unfinished.", "properties": {"electron barrier": {"bar": "missed, with an error in a change of substrate of 0.63 eV, against a bar of 0.40 and 1.31 for predicting no change", "least_change_taken_as_resolved": "0.65 eV"}, "hole barrier": {"bar": "missed, with an error in a change of substrate of 0.80 eV, against a bar of 0.40 and 1.71 for predicting no change", "least_change_taken_as_resolved": "0.8 eV"}}, "failed": {"a barrier's change between two metals on one substrate": "an error of 0.44 eV, against a bar of 0.40 and 0.38 for predicting no change", "work of separation": "an error in a change of 1.04 J/m², against a bar of 0.45 and 0.54 for predicting no change"}}, "known_limit": "Against measurements of liquid metals on crystals with a gap, this method's works of separation did worse than predicting no change. They are those of ideal, clean faces, and can be many times the measured ones, above all on diamond, SiC and nitrides.", "warnings": ["InGaAs₂ is a small ordered cell, which stands for a crystal whose mixed atoms are usually disordered. Its gap and band edges may differ from a random one's by a few tenths of an eV.", "Nothing tests how far the two crystals would react in time, or whether this interface could be grown. Other faces, endings or oxygen contents can give very different values."], "caution": "Some of these results are doubtful; see the notes after them.", "substrate": {"formula": "InGaAs2", "space_group": "P-4m2", "lattice_lengths_A": [4.129, 4.129, 5.929], "face": "(112)", "cells_in_the_ending": 1, "outer_planes_before_relaxing": "InGaAs₂, InGaAs₂ at 2.2 Å", "on_the_relaxed_bare_face": "each element's outermost atom lies at a depth of 0.0 Å for As, 0.7 Å for In and 0.8 Å for Ga", "hse06_gap_eV": 0.56, "r2scan_rvv10_gap_without_spin_orbit_coupling_eV": 0.33, "spin_orbit_coupling_included": true, "bare_ionisation_energy_eV": 5.05, "bare_electron_affinity_eV": 4.49}, "film": {"formula": "Pt3Te4", "space_group": "R-3m", "lattice_lengths_A": [3.997, 3.997, 36.232], "face": "(0001)", "cells_in_the_ending": 1, "outer_planes_before_relaxing": "Te, Pt at 1.2 Å, Pt at 2.7 Å", "on_the_relaxed_bare_face": "each element's outermost atom lies at a depth of 0.0 Å for Te and 1.3 Å for Pt", "note": "The lattice lengths are the unstrained crystal's, and the bare levels the strained film's.", "bare_work_function_eV": 4.72}, "fit": "11 cells of Pt₃Te₄(0001) on 3 of InGaAs₂(112), with [41-50] along [20-1], in 145.8 Å² and 209 atoms; the film is strained by +0.7% and −4.9% in the plane and +3.7% along its normal", "values": {"electron_barrier_eV": 0.11, "hole_barrier_eV": 0.45, "work_of_separation_J_per_m2": 0.37, "shortest_distance_across_A": 2.85, "interface_dipole_eV": 0.12}, "standard_errors": {"electron_barrier_eV": 0.2, "hole_barrier_eV": 0.2, "interface_dipole_eV": 0.2}, "definitions": {"electron_barrier_eV": "The substrate's conduction edge less the Fermi level.", "hole_barrier_eV": "The Fermi level less the substrate's valence edge.", "work_of_separation_J_per_m2": "The energy to part the interface into two relaxed slabs, with the film still strained.", "shortest_distance_across_A": "The shortest distance between an atom of the substrate and one of the film.", "interface_dipole_eV": "How far joining raises the film's levels against the substrate's, from where a common vacuum level puts them.", "standard_errors": "Rough allowances for tied endings, a field in a slab, charge in r²SCAN's bands or a semimetal's gap on the k-mesh. They aren't statistical, and leave out the method's own error."}, "search": ["the learned potential PET-MAD, with D3's dispersion, relaxed 32 placings of 2 pairs of endings, and has a work of separation of 0.38 J/m² for this one", "InGaAs₂ ends, before relaxing and in one cell of its face, in InGaAs₂, InGaAs₂ at 2.2 Å", "Pt₃Te₄ ends, before relaxing and in one cell of its face, in Te, Pt at 1.2 Å, Pt at 2.7 Å", "InGaAs₂'s indices are on its ordered cell's axes, and its (112) is the (110) face of its parent zincblende"], "other_endings": ["in the same DFT with Pt₃Te₄ ending in Te, Pt at 1.4 Å, Te at 2.8 Å, which ranks 0.09 J/m² behind: electron barrier 0.18 eV, hole barrier 0.37 eV, dipole −0.06 eV and work of separation 0.27 J/m², with a bare work function of 4.61 eV for Pt₃Te₄ and Te–As nearest across (its joined cell's furthest atom, of Ga, moved 0.73 Å; less sure, for charge in r²SCAN's own bands)"], "bonding": "shortest distance across 2.85 Å (Te–As, the film's atom first); contacts within 1.17 times their covalent radii and 0.7 Å of both atoms' shortest: Te–As 0.7 per nm² at 2.85 Å, Te–Ga 1.4 per nm² at 2.88–3.02 Å, Te–In 2.1 per nm² at 2.96–3.14 Å", "structure": {"cell_A": [[5.839, 8.321, 0.0], [-11.678, 8.321, 0.0], [0.0, 0.0, 48.0]], "symbols": "As In Ga As As In Ga As As In Ga As As In Ga As As In Ga As As In Ga As As In Ga As As In Ga As As In Ga As As In Ga As As In Ga As As In Ga As As In Ga As As In Ga As As In Ga As As In Ga As As In Ga As As In Ga As As In Ga As As In Ga As As In Ga As As In Ga As As In Ga As As In Ga As As In Ga As As In Ga As As In Ga As As In Ga As As In Ga As As In Ga As As In Ga As As In Ga As As In Ga As Te Pt Te Te Pt Pt Te Te Pt Te Te Pt Pt Te Te Pt Te Te Pt Pt Te Te Pt Te Te Pt Pt Te Te Pt Te Te Pt Pt Te Te Pt Te Te Pt Pt Te Te Pt Te Te Pt Pt Te Te Pt Te Te Pt Pt Te Te Pt Te Te Pt Pt Te Te Pt Te Te Pt Pt Te Te Pt Te Te Pt Pt Te", "substrate_atoms": 132, "positions_from_the_learned_potential_A": [[-1.53, 10.0, 7.18], [-6.25, 12.24, 7.92], [-6.26, 8.0, 7.99], [-7.6, 6.08, 7.35], [-10.21, 7.96, 9.53], [-2.9, 10.12, 9.46], [-2.91, 14.29, 9.54], [-4.36, 12.29, 9.69], [-7.31, 5.92, 11.58], [-5.86, 16.42, 11.7], [-5.86, 12.22, 11.69], [-1.51, 10.24, 11.72], [-4.38, 12.17, 13.67], [-2.92, 14.34, 13.75], [-2.92, 10.18, 13.75], [-10.22, 8.18, 13.83], [-1.46, 10.13, 15.75], [-0.0, 12.29, 15.83], [-5.84, 16.45, 15.83], [-7.3, 6.13, 15.91], [-10.22, 8.08, 17.83], [-2.92, 10.24, 17.91], [-2.92, 14.4, 17.91], [-4.38, 12.41, 17.99], [-7.3, 6.03, 19.91], [-5.84, 16.52, 19.99], [-0.0, 12.35, 19.99], [-1.46, 10.36, 20.07], [-4.38, 12.3, 21.99], [-2.92, 14.47, 22.07], [-2.92, 10.31, 22.07], [-10.22, 8.31, 22.15], [-1.46, 10.23, 24.07], [-5.88, 12.39, 24.09], [-5.86, 16.6, 24.14], [-7.27, 6.23, 24.2], [-10.23, 8.18, 26.13], [-2.91, 10.27, 26.24], [-2.92, 14.52, 26.16], [-4.31, 12.48, 26.18], [-7.73, 6.06, 28.36], [-6.2, 8.14, 28.07], [-6.14, 12.4, 27.72], [-1.61, 10.45, 28.48], [-7.37, 10.0, 7.18], [-0.41, 3.92, 7.92], [5.42, 8.0, 7.99], [4.08, 6.08, 7.35], [1.47, 7.96, 9.53], [-8.74, 10.12, 9.46], [2.93, 5.97, 9.54], [1.48, 3.97, 9.69], [-7.31, 14.24, 11.58], [-0.02, 8.09, 11.7], [-0.02, 3.9, 11.69], [-7.34, 10.24, 11.72], [1.46, 3.85, 13.67], [2.92, 6.02, 13.75], [-8.76, 10.18, 13.75], [1.46, 8.18, 13.83], [-7.3, 10.13, 15.75], [-5.84, 12.29, 15.83], [-0.0, 8.13, 15.83], [-7.3, 14.46, 15.91], [1.46, 8.08, 17.83], [-8.76, 10.24, 17.91], [2.92, 6.08, 17.91], [1.46, 4.09, 17.99], [-7.3, 14.35, 19.91], [-0.0, 8.19, 19.99], [-5.84, 12.35, 19.99], [-7.3, 10.36, 20.07], [1.46, 3.98, 21.99], [2.92, 6.15, 22.07], [-8.76, 10.31, 22.07], [1.46, 8.31, 22.15], [-7.32, 10.23, 24.06], [0.02, 4.08, 24.16], [0.02, 8.25, 24.16], [4.39, 6.26, 24.22], [1.51, 8.2, 26.18], [-8.76, 10.32, 26.24], [2.99, 6.22, 26.24], [1.53, 4.22, 26.33], [-7.42, 14.34, 28.35], [-5.82, 16.49, 28.32], [-0.06, 4.28, 28.19], [-7.35, 10.44, 28.44], [-1.53, 1.68, 7.18], [-0.41, 12.24, 7.92], [-0.42, 8.0, 7.99], [-1.76, 6.08, 7.35], [-4.37, 7.96, 9.53], [2.94, 10.12, 9.46], [-2.91, 5.97, 9.54], [-4.36, 3.97, 9.69], [-1.47, 5.92, 11.58], [-5.86, 8.09, 11.7], [-0.02, 12.22, 11.69], [-1.51, 1.92, 11.72], [-4.38, 3.85, 13.67], [-2.92, 6.02, 13.75], [2.92, 10.18, 13.75], [-4.38, 8.18, 13.83], [-1.46, 1.8, 15.75], [-0.0, 3.97, 15.83], [-5.84, 8.13, 15.83], [-1.46, 6.13, 15.91], [-4.38, 8.08, 17.83], [2.92, 10.24, 17.91], [-2.92, 6.08, 17.91], [-4.38, 4.09, 17.99], [-1.46, 6.03, 19.91], [-5.84, 8.19, 19.99], [-0.0, 4.03, 19.99], [-1.46, 2.04, 20.07], [-4.38, 3.98, 21.99], [-2.92, 6.15, 22.07], [2.92, 10.31, 22.07], [-4.38, 8.31, 22.15], [-1.49, 1.95, 24.11], [0.03, 12.37, 24.17], [-5.84, 8.24, 24.14], [-1.45, 6.25, 24.24], [-4.4, 8.13, 26.18], [-2.88, 2.05, 26.35], [-2.91, 6.17, 26.25], [-4.38, 4.19, 26.4], [-1.64, 6.13, 28.35], [-0.22, 8.3, 28.12], [-0.4, 12.5, 28.03], [-1.29, 2.16, 28.47], [-3.24, 10.31, 40.82], [-0.97, 10.53, 39.36], [-1.9, 8.49, 37.92], [-3.36, 10.21, 35.16], [-1.15, 10.42, 33.83], [-2.58, 12.17, 32.33], [-3.55, 10.13, 31.05], [-2.7, 6.53, 40.82], [-0.44, 6.75, 39.36], [-1.37, 4.7, 37.92], [-2.86, 6.38, 35.13], [-0.63, 6.63, 33.81], [-2.08, 8.38, 32.31], [-3.03, 6.31, 31.06], [-5.89, 4.26, 40.82], [-3.63, 4.48, 39.36], [1.29, 10.76, 37.92], [-0.18, 12.46, 35.13], [-3.76, 4.33, 33.8], [-5.24, 6.1, 32.42], [-0.28, 12.4, 31.08], [1.01, 5.02, 40.82], [3.27, 5.24, 39.36], [-9.33, 11.51, 37.92], [0.86, 4.94, 35.13], [3.12, 5.09, 33.86], [1.65, 6.79, 32.34], [0.75, 4.72, 30.97], [-2.17, 2.75, 40.82], [0.09, 2.97, 39.36], [-0.83, 0.92, 37.92], [-2.32, 2.6, 35.09], [-0.05, 2.9, 33.84], [-1.51, 4.59, 32.28], [-2.44, 2.5, 31.06], [0.48, 8.8, 40.82], [2.74, 9.02, 39.36], [1.82, 6.97, 37.92], [0.32, 8.67, 35.1], [2.58, 8.86, 33.8], [1.1, 10.61, 32.33], [0.22, 8.52, 31.09], [-6.95, 11.82, 40.82], [-4.69, 12.05, 39.36], [-5.61, 10.0, 37.92], [-7.06, 11.72, 35.17], [-4.79, 11.97, 33.89], [-6.25, 13.72, 32.45], [-7.18, 11.66, 31.2], [-10.14, 9.55, 40.82], [-7.88, 9.78, 39.36], [-8.8, 7.73, 37.92], [-10.28, 9.51, 35.17], [-8.04, 9.67, 33.88], [-9.47, 11.36, 32.33], [-10.41, 9.23, 31.0], [4.2, 7.28, 40.82], [-5.22, 15.83, 39.36], [-6.14, 13.78, 37.92], [4.06, 7.15, 35.13], [-5.33, 15.77, 33.9], [-0.94, 0.83, 32.38], [3.92, 7.09, 31.2], [-6.42, 8.04, 40.82], [-4.16, 8.26, 39.36], [-5.08, 6.22, 37.92], [-6.55, 7.94, 35.17], [-4.29, 8.15, 33.87], [-5.74, 9.93, 32.45], [-6.61, 7.88, 31.17], [-3.77, 14.09, 40.82], [-7.34, 5.99, 39.36], [-2.43, 12.27, 37.92], [-3.9, 14.03, 35.2], [-7.52, 5.88, 33.88], [-8.93, 7.6, 32.37], [-4.07, 13.89, 31.05]], "relaxed_positions_A": [[-1.53, 10.0, 7.18], [-6.25, 12.24, 7.92], [-6.26, 8.0, 7.99], [-7.6, 6.08, 7.35], [-10.21, 7.96, 9.53], [-2.9, 10.12, 9.46], [-2.91, 14.29, 9.54], [-4.36, 12.29, 9.69], [-7.31, 5.92, 11.58], [-5.86, 16.42, 11.7], [-5.86, 12.22, 11.69], [-1.51, 10.24, 11.72], [-4.38, 12.17, 13.67], [-2.92, 14.34, 13.75], [-2.92, 10.18, 13.75], [-10.22, 8.18, 13.83], [-1.46, 10.13, 15.75], [0.0, 12.29, 15.83], [-5.84, 16.45, 15.83], [-7.3, 6.13, 15.91], [-10.22, 8.08, 17.83], [-2.92, 10.24, 17.91], [-2.92, 14.4, 17.91], [-4.38, 12.41, 17.99], [-7.3, 6.03, 19.91], [-5.84, 16.52, 19.99], [0.0, 12.35, 19.99], [-1.46, 10.36, 20.07], [-4.38, 12.3, 21.99], [-2.92, 14.47, 22.07], [-2.92, 10.31, 22.07], [-10.22, 8.31, 22.15], [-1.47, 10.23, 24.06], [-5.89, 12.4, 24.09], [-5.87, 16.6, 24.14], [-7.28, 6.24, 24.2], [-10.26, 8.18, 26.14], [-2.94, 10.29, 26.22], [-2.94, 14.54, 26.15], [-4.33, 12.5, 26.18], [-7.72, 6.08, 28.33], [-6.2, 8.16, 28.07], [-6.16, 12.44, 27.72], [-1.62, 10.47, 28.43], [-7.37, 10.0, 7.18], [-0.41, 3.92, 7.92], [5.42, 8.0, 7.99], [4.08, 6.08, 7.35], [1.47, 7.96, 9.53], [-8.74, 10.12, 9.46], [2.93, 5.97, 9.54], [1.48, 3.97, 9.69], [-7.31, 14.24, 11.58], [-0.02, 8.09, 11.7], [-0.02, 3.9, 11.69], [-7.34, 10.24, 11.72], [1.46, 3.85, 13.67], [2.92, 6.02, 13.75], [-8.76, 10.18, 13.75], [1.46, 8.18, 13.83], [-7.3, 10.13, 15.75], [-5.84, 12.29, 15.83], [0.0, 8.13, 15.83], [-7.3, 14.46, 15.91], [1.46, 8.08, 17.83], [-8.76, 10.24, 17.91], [2.92, 6.08, 17.91], [1.46, 4.09, 17.99], [-7.3, 14.35, 19.91], [0.0, 8.19, 19.99], [-5.84, 12.35, 19.99], [-7.3, 10.36, 20.07], [1.46, 3.98, 21.99], [2.92, 6.15, 22.07], [-8.76, 10.31, 22.07], [1.46, 8.31, 22.15], [-7.34, 10.23, 24.06], [0.01, 4.09, 24.17], [0.01, 8.25, 24.16], [4.38, 6.27, 24.22], [1.48, 8.19, 26.19], [-8.79, 10.33, 26.25], [2.97, 6.22, 26.24], [1.49, 4.23, 26.35], [-7.45, 14.38, 28.36], [-5.8, 16.48, 28.37], [-0.09, 4.3, 28.24], [-7.35, 10.46, 28.43], [-1.53, 1.68, 7.18], [-0.41, 12.24, 7.92], [-0.42, 8.0, 7.99], [-1.76, 6.08, 7.35], [-4.37, 7.96, 9.53], [2.94, 10.12, 9.46], [-2.91, 5.97, 9.54], [-4.36, 3.97, 9.69], [-1.47, 5.92, 11.58], [-5.86, 8.09, 11.7], [-0.02, 12.22, 11.69], [-1.51, 1.92, 11.72], [-4.38, 3.85, 13.67], [-2.92, 6.02, 13.75], [2.92, 10.18, 13.75], [-4.38, 8.18, 13.83], [-1.46, 1.8, 15.75], [0.0, 3.97, 15.83], [-5.84, 8.13, 15.83], [-1.46, 6.13, 15.91], [-4.38, 8.08, 17.83], [2.92, 10.24, 17.91], [-2.92, 6.08, 17.91], [-4.38, 4.09, 17.99], [-1.46, 6.03, 19.91], [-5.84, 8.19, 19.99], [0.0, 4.03, 19.99], [-1.46, 2.04, 20.07], [-4.38, 3.98, 21.99], [-2.92, 6.15, 22.07], [2.92, 10.31, 22.07], [-4.38, 8.31, 22.15], [-1.5, 1.95, 24.11], [0.01, 12.38, 24.17], [-5.86, 8.25, 24.13], [-1.45, 6.25, 24.24], [-4.42, 8.15, 26.15], [-2.92, 2.05, 26.34], [-2.96, 6.19, 26.21], [-4.41, 4.2, 26.38], [-1.68, 6.15, 28.3], [-0.23, 8.32, 28.16], [-0.41, 12.51, 28.03], [-1.3, 2.16, 28.43], [-3.22, 10.31, 40.76], [-0.96, 10.53, 39.3], [-1.88, 8.49, 37.87], [-3.29, 10.19, 35.11], [-1.07, 10.4, 33.82], [-2.53, 12.17, 32.33], [-3.52, 10.12, 31.05], [-2.69, 6.53, 40.76], [-0.43, 6.75, 39.3], [-1.35, 4.7, 37.87], [-2.83, 6.37, 35.1], [-0.6, 6.61, 33.83], [-2.03, 8.38, 32.3], [-2.95, 6.3, 31.07], [-5.87, 4.26, 40.76], [-3.61, 4.48, 39.3], [1.3, 10.76, 37.87], [-0.13, 12.44, 35.11], [-3.73, 4.32, 33.78], [-5.2, 6.1, 32.36], [-0.26, 12.39, 31.04], [1.03, 5.02, 40.76], [3.29, 5.24, 39.3], [-9.31, 11.51, 37.87], [0.88, 4.93, 35.12], [3.15, 5.07, 33.88], [1.67, 6.77, 32.33], [0.79, 4.71, 30.95], [-2.16, 2.75, 40.76], [0.1, 2.97, 39.3], [-0.82, 0.92, 37.87], [-2.3, 2.59, 35.07], [-0.03, 2.88, 33.87], [-1.46, 4.56, 32.27], [-2.37, 2.47, 31.06], [0.49, 8.8, 40.76], [2.76, 9.02, 39.3], [1.83, 6.97, 37.87], [0.37, 8.65, 35.1], [2.63, 8.85, 33.8], [1.16, 10.61, 32.26], [0.26, 8.51, 31.07], [-6.94, 11.82, 40.76], [-4.68, 12.05, 39.3], [-5.6, 10.0, 37.87], [-7.01, 11.71, 35.18], [-4.75, 11.95, 33.91], [-6.21, 13.69, 32.45], [-7.16, 11.64, 31.23], [-10.12, 9.56, 40.76], [-7.86, 9.78, 39.3], [-8.78, 7.73, 37.87], [-10.25, 9.49, 35.15], [-8.0, 9.67, 33.9], [-9.46, 11.35, 32.33], [-10.35, 9.22, 30.97], [4.21, 7.29, 40.76], [-5.21, 15.83, 39.3], [-6.13, 13.78, 37.87], [4.08, 7.13, 35.15], [-5.31, 15.74, 33.93], [-0.88, 0.81, 32.38], [3.96, 7.06, 31.25], [-6.41, 8.04, 40.76], [-4.14, 8.26, 39.3], [-5.07, 6.22, 37.87], [-6.51, 7.94, 35.17], [-4.26, 8.14, 33.86], [-5.7, 9.92, 32.45], [-6.6, 7.89, 31.17], [-3.75, 14.09, 40.76], [-7.33, 5.99, 39.3], [-2.41, 12.27, 37.87], [-3.83, 14.01, 35.16], [-7.45, 5.87, 33.88], [-8.91, 7.6, 32.38], [-4.02, 13.88, 31.06]], "largest_force_eV_per_A": 0.035}, "notes_on_the_results": {"warnings": ["The Fermi level has reached r²SCAN's own conduction band, whose carriers hold it back, so the barriers are less sure. The edges are read just behind the relaxed atoms."]}, "run_times": ["structure search with the learned potential PET-MAD and D3 (209 atoms): 299 s on 16 vCPUs (AMD EPYC).", "r²SCAN+rVV10 potentials and edges of a bulk crystal in our DFT code (4 atoms): 6 s on 16 vCPUs (AMD EPYC).", "HSE06 band edges of a bulk crystal in our DFT code (4 atoms): 7 s on 16 vCPUs (AMD EPYC).", "r²SCAN+rVV10 relaxation of a slab in our DFT code, 5 runs (77 to 209 atoms): 111 to 1,500 s each on 16 vCPUs (Intel Xeon).", "r²SCAN+rVV10 single point of a slab in our DFT code, 2 runs (209 atoms): 327 to 444 s each on 60 vCPUs (AMD EPYC, Intel Xeon).", "r²SCAN+rVV10 single point of a slab in our DFT code, 3 runs (77 to 132 atoms): 136 to 305 s each on 16 vCPUs (Intel Xeon)."]}